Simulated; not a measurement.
{"formula": "La2Pt4In5", "space_group": "Fmmm", "property": "plasma frequency and Fermi velocity", "method": {"name": "r²SCAN", "program": "The DFT code and BoltzTraP2 26.3.1", "known_error": "In our tests on 28 metals, its plasma frequencies missed the measured ones by 13% in the median and were mostly too high, most of all in the magnets Fe and FeSn, at 1.7 and 2.6 times the measured."}, "notes": ["BoltzTraP2 interpolated the bands from 2615 irreducible k-points. The sums over the Fermi surface are at 300 K, without spin–orbit coupling. The plasma frequency is Drude's, unscreened. All electrons are taken to have one mean free path λ, which isn't calculated. Correlations that make electrons heavier are left out."], "values": {"plasma_frequency_eV": 3.59, "rms_fermi_velocity_1e5_m_per_s": 5.7, "resistivity_times_mean_free_path_1e-16_ohm_m2": 23.3, "lowest_plasma_frequency_eV": 2.78, "highest_plasma_frequency_eV": 4.0, "resistivity_times_mean_free_path_along_best_axis_1e-16_ohm_m2": 19.7, "resistivity_times_mean_free_path_along_worst_axis_1e-16_ohm_m2": 34.2}, "structure": {"cell": {"a": 5.868, "b": 10.062, "c": 17.019}, "sites": [["La", "8i", 0, 0, 0.366], ["Pt", "16m", 0, 0.1464, 0.1327], ["In", "4a", 0, 0, 0], ["In", "8e", 0.25, 0.25, 0], ["In", "8f", 0.25, 0.25, 0.25]], "relaxed_in": "r²SCAN", "starting_structure": "a guess, made by putting other elements into a known structure and scaling its cell"}, "ground_state": {"method": "r²SCAN", "program": "dft", "energy_above_hull_meV_per_atom": 141, "magnetic_order": "none"}, "notes_on_the_results": {"notes": ["The plasma frequency is 4.00 eV along a, 3.87 along b and 2.78 along c, with a root mean square of 3.59. On their own k-mesh, these sums have 0.35 states per eV and atom at the Fermi level.", "The resistivity times λ is 19.7 × 10⁻¹⁶ Ω m² along b, 20.5 along a and 34.2 along c, with a harmonic mean of 23.3."]}, "run_times": {"this_property": ["r²SCAN single point with band energies, 10 runs (11 atoms, 192 k-points): from 13 s (bands at 60 k-points) to 55 s (bands at 1,307 k-points) on 16 vCPUs (AMD EPYC), summing to 5.3 min.", "BoltzTraP2, band interpolation and Boltzmann transport, 5 runs (11 atoms, 6 bands): from 4 s (60 irreducible k-points) to 41 s (2,615 irreducible k-points) on 4 vCPUs (AMD EPYC), summing to 64 s.", "Together these used 90 vCPU-minutes."]}}